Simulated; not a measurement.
{"formula": "Ca5SbP2", "space_group": "I4/mcm", "property": "effective masses", "method": {"name": "r²SCAN+rVV10 without spin–orbit coupling or phonons, as the bare bands' conductivity masses, averaged over each edge's carriers at 300 K", "program": "The DFT code and BoltzTraP2 26.3.1", "known_error": "We have no test on magnets, whose masses depend strongly on the functional."}, "notes": ["A carrier's mass is the harmonic mean over directions.", "The distance to the next band is the least at one k-point, among the states within 0.1 eV of the edge.", "The masses are averaged over magnetic domains.", "The moments are held in their order, which a real crystal may have lost at 300 K. Another order, even of nearly the same energy, can halve or double a heavy mass.", "The remaining notes are on the crystal's structure and ground state.", "r²SCAN+rVV10 can choose the wrong magnetic order, or give one to a crystal that really has none."], "structure": {"cell": {"a": 7.919, "c": 13.588}, "sites": [["Ca", "4c", 0, 0, 0], ["Ca", "16l", 0.1508, 0.6508, 0.1322], ["Sb", "4a", 0, 0, 0.25], ["P", "8h", 0.3423, 0.8423, 0]], "relaxed_in": "r²SCAN+rVV10", "starting_structure": "a guess, made by putting other elements into another crystal's structure, and relaxing or resizing it with learned potentials"}, "values": {"electron_mass_mₑ": 0.58, "electron_masses_by_direction_mₑ": {"in the ab plane": 0.49, "along c": 0.89}, "electron_density_of_states_mass_mₑ": 0.69, "effective_density_of_conduction_states_at_300_K_per_cm3": 1.4e+19, "distance_to_the_next_conduction_band_of_its_spin_eV": 0.24, "hole_mass_mₑ": 1.3, "hole_masses_by_direction_mₑ": {"in the ab plane": 2.4, "along c": 0.71}, "hole_density_of_states_mass_mₑ": 1.7, "effective_density_of_valence_states_at_300_K_per_cm3": 5.6e+19, "distance_to_the_next_valence_band_of_its_spin_eV": 0.06}, "ground_state": {"method": "r²SCAN+rVV10", "program": "dft", "energy_above_hull_meV_per_atom": 0, "magnetic_order": "antiferromagnetic"}, "notes_on_the_results": {"notes": ["The magnetic cell is twice as large as the crystal's primitive cell. That folds the bands, so the next band can be the same one, brought from another wavevector.", "The remaining notes are on the crystal's structure and ground state.", "Each spin is spread over several atoms or lies between them. The spin density's absolute value adds up to 0.90 μB per formula unit, and the moments within atomic spheres, without their signs, to 0.17. The state that counts as parallel spins has a net moment of 1.00 μB per formula unit."]}, "run_times": {"this_property": ["r²SCAN+rVV10 single point with band energies, 6 runs (32 atoms, 64 k-points, spin-polarised): from 1.9 min (bands at 18 k-points) to 4.8 min (bands at 320 k-points) on 16 vCPUs (Intel Xeon), summing to 19 min.", "BoltzTraP2, band interpolation and Boltzmann transport (32 atoms, 10 bands, 490 irreducible k-points): 10 s on 4 vCPUs (AMD EPYC).", "Together these used 5.1 vCPU-hours."]}}